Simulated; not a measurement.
{"material": "I4₁/a NbO₂(101) on P4/nmm Ba₂OTe(001)", "family": "junctions of semiconductors and insulators", "design": {"substrate": "Ba2OTe", "film": "NbO2", "fit": 1}, "method": "One abrupt interface between two stoichiometric slabs in vacuum, at 0 K, with the film strained to the substrate. Indices are on the axes of each space group's standard setting. Each crystal was relaxed beforehand in r²SCAN+rVV10 in VASP. The learned potential PET-MAD ranked its faces and endings, and with D3 chose the arrangement, and but for magnetic metals and some other magnets set the film's thinning and inner displacements and each slab's far face, which DFT holds as they are. r²SCAN+rVV10 in our DFT code (PAW, 480 eV, dipole correction) relaxed up to 6 Å on each side of the interface, and the same atoms of each slab alone, for up to three pairs of endings. The values are those of the pair with the highest work of separation less the cost of its two cuts, which is the potential's less what the bare slabs gain in DFT. Band edges are those of the unstrained bulk crystals in HSE06, plus any spin–orbit shift from r²SCAN in VASP, lined up by the atoms' potentials in each slab's middle, and followed to the interface along any field there.", "check_against_measurements": {"summary": "The valence offsets were compared with published measurements on 103 pairs, whatever face was measured, and the conduction offsets on 40, many of them derived from measured gaps. They were 0.91 and 0.93 eV off (root mean square). Half of the valence offsets were within 0.38 eV, but 19 missed by over 1 eV, and the worst by 3.9 eV. Sorted afterwards, those with a face that is said to be made neutral by a partly filled plane, or with a warning of a field, did no better than predicting no change, and those with a gap of over 6 eV were about 1.2 eV off. The work and the dipole are unchecked. About a fifth of the library was added after this comparison: most of its magnets, ordered alloys and semimetals, every crystal of over 24 atoms, and those with Pr, Nd or a noble gas.", "properties": {"valence offset": {"bar": "missed, with a mean error in a change of 0.92 eV, against a bar of 0.35 and 1.76 for predicting no change", "least_change_taken_as_resolved": "0.95 eV"}, "conduction offset": {"bar": "missed, with a mean error in a change of 0.70 eV, against a bar of 0.35 and 1.42 for predicting no change", "least_change_taken_as_resolved": "0.95 eV"}}}, "known_limit": "Our DFT code often warns that a k-mesh, which is shifted off Γ, lacks the crystal's symmetry. For 107 bulk crystals with that warning, the HSE06 gaps were within 0.1 eV of VASP's. Its effect on the slabs is untested.", "warnings": ["Only those faces of NbO₂ that have small cells were tried, so it may have one of lower energy.", "Nothing tests how far the two crystals would react in time, or whether this interface could be grown. Other faces, endings or oxygen contents can give very different values."], "caution": "Some of these results are doubtful; see the notes after them.", "substrate": {"formula": "Ba2OTe", "space_group": "P4/nmm", "lattice_lengths_A": [5.042, 5.042, 9.982], "face": "(001)", "cells_in_the_ending": 1, "outer_planes_before_relaxing": "Ba, Te at 0.4 Å, O at 2.4 Å", "on_the_relaxed_bare_face": "each element's outermost atom lies at a depth of 0.0 Å for Ba, 0.3 Å for Te and 2.4 Å for O", "hse06_gap_eV": 2.42, "r2scan_rvv10_gap_without_spin_orbit_coupling_eV": 2.1, "spin_orbit_coupling_included": true, "bare_ionisation_energy_eV": 4.45, "bare_electron_affinity_eV": 2.03}, "film": {"formula": "NbO2", "space_group": "I4_1/a", "lattice_lengths_A": [13.685, 13.685, 5.986], "face": "(101)", "cells_in_the_ending": 1, "outer_planes_before_relaxing": "O₂, Nb₂O₄ at 0.8 Å, Nb₂ at 1.0 Å, O₄ at 1.5 Å (the cut goes through a plane of O₃, and leaves it partly filled, with O₂)", "on_the_relaxed_bare_face": "each element's outermost atom lies at a depth of 0.0 Å for O and 1.1 Å for Nb", "note": "The lattice lengths are the unstrained crystal's, and the bare levels the strained film's.", "hse06_gap_eV": 1.52, "r2scan_rvv10_gap_without_spin_orbit_coupling_eV": 0.72, "spin_orbit_coupling_included": true, "bare_ionisation_energy_eV": 4.9, "bare_electron_affinity_eV": 3.38}, "fit": "1 cell of NbO₂(101) on 4 of Ba₂OTe(001), with [11-1] along [100], in 101.7 Å² and 304 atoms; the film is strained by +4.2% and −4.5% in the plane and +0.8% along its normal", "values": {"valence_offset_eV": 0.71, "conduction_offset_eV": -0.19, "work_of_separation_J_per_m2": 0.7, "shortest_distance_across_A": 2.57, "interface_dipole_eV": 1.16, "alignment": "straddling (type I), with the lower conduction edge in NbO₂ and the higher valence edge in NbO₂"}, "standard_errors": {}, "definitions": {"valence_offset_eV": "The film's valence edge less the substrate's.", "conduction_offset_eV": "The film's conduction edge less the substrate's.", "work_of_separation_J_per_m2": "The energy to part the interface into two relaxed slabs, with the film still strained.", "shortest_distance_across_A": "The shortest distance between an atom of the substrate and one of the film.", "interface_dipole_eV": "How far joining raises the film's levels against the substrate's, from where a common vacuum level puts them."}, "search": ["the learned potential PET-MAD, with D3's dispersion, relaxed 32 placings, and has a work of separation of 0.68 J/m² for this one", "Ba₂OTe ends, before relaxing and in one cell of its face, in Ba, Te at 0.4 Å, O at 2.4 Å", "NbO₂ ends, before relaxing and in one cell of its face, in O₂, Nb₂O₄ at 0.8 Å, Nb₂ at 1.0 Å, O₄ at 1.5 Å (the cut goes through a plane of O₃, and leaves it partly filled, with O₂)"], "other_endings": [], "bonding": "shortest distance across 2.57 Å (O–Ba, the film's atom first); contacts within 1.17 times their covalent radii and 0.7 Å of both atoms' shortest: O–Ba 5.9 per nm² at 2.57–3.09 Å, Nb–Te 3.0 per nm² at 2.91–3.01 Å", "structure": {"cell_A": [[10.083, 0.0, 0.0], [0.0, 10.083, 0.0], [0.0, 0.0, 60.48]], "symbols": "Ba Te O Ba Ba O Te Ba Ba Te O Ba Ba O Te Ba Ba Te O Ba Ba O Te Ba Ba Te O Ba Ba O Te Ba Ba Te O Ba Ba O Te Ba Ba Te O Ba Ba O Te Ba Ba Te O Ba Ba O Te Ba Ba Te O Ba Ba O Te Ba O O Nb O O O O Nb Nb Nb O O O O Nb O O O O Nb Nb Nb O O O O Nb Nb Nb O O O O Nb O O O O Nb Nb Nb O O O O Nb O O O O Nb O O O O Nb Nb Nb O O O O Nb O O O O Nb Nb Nb O O O O Nb Nb Nb O O O O Nb O O O O Nb Nb Nb O O O O Nb O O O O Nb O O O O Nb Nb Nb O O O O Nb O O O O Nb Nb Nb O O O O Nb Nb Nb O O O O Nb O O O O Nb Nb Nb O O O O Nb O O O O Nb O O O O Nb Nb Nb O O O O Nb O O O O Nb Nb Nb O O O O Nb Nb Nb O O O O Nb O O O O Nb Nb Nb O O O O Nb O O O O Nb O O O O Nb Nb Nb O O O O Nb O O O O Nb Nb Nb O O O O Nb Nb Nb O O O O Nb O O O O Nb Nb Nb O O O O Nb O O", "substrate_atoms": 64, "positions_from_the_learned_potential_A": [[0.0, 2.52, 7.12], [2.52, 0.0, 7.44], [0.0, 2.53, 9.5], [10.08, 10.08, 10.4], [2.51, 2.52, 10.4], [2.52, 0.0, 11.28], [0.0, 2.52, 13.36], [2.52, 0.0, 13.72], [0.0, 2.52, 17.03], [2.52, 0.0, 17.38], [0.0, 2.52, 19.47], [10.08, 0.01, 20.43], [2.53, 2.53, 20.29], [2.57, 0.05, 21.24], [9.99, 2.26, 23.3], [2.81, 0.32, 23.65], [0.0, 7.57, 7.12], [2.52, 5.04, 7.44], [0.0, 7.57, 9.5], [10.08, 5.04, 10.4], [2.51, 7.56, 10.4], [2.52, 5.04, 11.28], [0.0, 7.56, 13.36], [2.52, 5.04, 13.72], [0.0, 7.56, 17.03], [2.52, 5.04, 17.38], [0.0, 7.56, 19.47], [0.04, 5.03, 20.19], [2.53, 7.58, 20.4], [2.45, 5.03, 21.24], [0.08, 7.77, 23.51], [2.44, 4.86, 23.73], [5.05, 2.52, 7.12], [7.56, 0.0, 7.44], [5.05, 2.53, 9.5], [5.04, 10.08, 10.4], [7.56, 2.52, 10.4], [7.56, 0.0, 11.28], [5.04, 2.52, 13.36], [7.56, 0.0, 13.72], [5.04, 2.52, 17.03], [7.56, 0.0, 17.38], [5.04, 2.52, 19.47], [5.06, 0.01, 20.3], [7.56, 2.48, 20.37], [7.5, 10.02, 21.3], [5.22, 2.76, 23.25], [7.31, 10.02, 23.83], [5.05, 7.57, 7.12], [7.56, 5.04, 7.44], [5.05, 7.57, 9.5], [5.04, 5.04, 10.4], [7.56, 7.56, 10.4], [7.56, 5.04, 11.28], [5.04, 7.56, 13.36], [7.56, 5.04, 13.72], [5.04, 7.56, 17.03], [7.56, 5.04, 17.38], [5.04, 7.56, 19.47], [5.03, 5.03, 20.34], [7.56, 7.61, 20.25], [7.66, 5.09, 21.07], [4.91, 7.43, 23.27], [7.78, 5.19, 23.44], [3.53, 3.46, 53.34], [8.45, 8.43, 53.36], [9.56, 7.45, 52.11], [0.62, 3.25, 52.43], [8.54, 1.06, 52.34], [5.74, 8.4, 52.13], [3.45, 6.05, 52.1], [4.55, 2.44, 52.05], [7.28, 9.44, 52.22], [2.39, 4.55, 52.22], [2.89, 8.92, 51.65], [7.79, 3.82, 52.17], [5.88, 0.98, 51.78], [0.75, 5.94, 51.81], [9.22, 2.61, 51.55], [3.0, 1.55, 51.17], [5.39, 3.83, 50.95], [8.08, 6.51, 51.19], [0.22, 8.95, 51.09], [4.14, 7.71, 50.99], [7.16, 4.88, 50.77], [1.65, 0.21, 50.78], [7.44, 9.57, 50.26], [2.12, 4.27, 50.28], [5.63, 6.32, 50.37], [0.14, 1.61, 50.17], [6.04, 0.86, 49.78], [0.86, 5.78, 49.79], [3.7, 3.16, 49.76], [7.43, 2.2, 49.63], [9.16, 4.25, 49.99], [2.35, 7.01, 49.62], [4.73, 9.29, 49.6], [8.71, 8.12, 49.81], [6.95, 4.81, 48.83], [1.98, 9.7, 48.91], [9.77, 6.86, 48.65], [4.8, 1.91, 48.65], [5.49, 6.1, 48.45], [0.93, 1.19, 48.38], [3.34, 8.35, 48.48], [4.17, 4.69, 48.38], [2.24, 2.52, 48.29], [9.25, 9.54, 48.26], [7.21, 7.66, 48.3], [8.18, 3.41, 48.05], [1.42, 5.12, 47.84], [6.54, 0.23, 47.74], [9.54, 2.21, 47.41], [4.49, 7.3, 47.34], [7.87, 9.02, 47.09], [8.9, 4.98, 46.88], [6.68, 2.75, 46.88], [3.74, 9.93, 46.86], [1.69, 7.85, 46.84], [2.72, 4.1, 46.75], [5.05, 1.2, 46.75], [0.31, 6.5, 46.71], [1.13, 0.56, 46.4], [6.13, 5.59, 46.35], [3.99, 2.73, 46.17], [8.97, 7.81, 46.01], [7.34, 4.26, 45.72], [1.31, 3.23, 45.52], [3.53, 5.46, 45.5], [6.46, 8.36, 45.46], [8.52, 0.38, 45.46], [2.18, 9.43, 45.34], [5.1, 7.06, 45.37], [9.86, 1.76, 45.35], [5.87, 0.78, 45.01], [0.75, 5.89, 44.76], [3.59, 8.17, 44.83], [8.58, 3.21, 44.6], [4.59, 2.21, 44.23], [9.34, 7.02, 44.22], [2.16, 4.64, 44.25], [5.92, 3.6, 44.13], [7.98, 5.71, 44.13], [0.82, 8.61, 44.09], [3.04, 0.76, 44.08], [7.08, 9.82, 43.88], [5.48, 6.26, 43.59], [0.37, 1.26, 43.41], [8.3, 8.47, 43.23], [3.22, 3.42, 43.2], [4.04, 7.56, 42.88], [9.38, 2.79, 42.84], [1.63, 9.96, 42.84], [2.66, 6.22, 42.76], [0.61, 4.13, 42.72], [7.75, 1.24, 42.72], [5.52, 9.1, 42.7], [6.56, 5.05, 42.5], [9.94, 6.77, 42.26], [4.89, 1.77, 42.17], [7.92, 3.83, 41.88], [2.88, 8.92, 41.81], [6.25, 0.56, 41.56], [7.28, 6.6, 41.35], [5.06, 4.37, 41.35], [2.12, 1.47, 41.33], [0.07, 9.46, 41.31], [1.1, 5.72, 41.22], [3.43, 2.82, 41.22], [8.78, 8.12, 41.18], [9.6, 2.18, 40.87], [4.51, 7.21, 40.83], [2.37, 4.35, 40.64], [7.35, 9.43, 40.48], [5.73, 5.88, 40.19], [9.77, 4.85, 39.99], [1.91, 7.08, 39.97], [4.84, 9.98, 39.93], [6.9, 2.0, 39.93], [0.56, 0.96, 39.81], [3.48, 8.67, 39.84], [8.24, 3.38, 39.82], [4.25, 2.4, 39.48], [9.22, 7.5, 39.23], [1.97, 9.79, 39.3], [6.96, 4.83, 39.07], [2.97, 3.83, 38.7], [7.72, 8.63, 38.69], [0.54, 6.26, 38.72], [4.3, 5.22, 38.6], [6.36, 7.33, 38.6], [9.28, 0.15, 38.56], [1.42, 2.38, 38.55], [5.46, 1.35, 38.35], [3.86, 7.88, 38.06], [8.83, 2.88, 37.88], [6.68, 0.01, 37.7], [1.6, 5.04, 37.67], [2.42, 9.18, 37.35], [7.76, 4.41, 37.31], [0.01, 1.5, 37.31], [1.05, 7.84, 37.23], [9.08, 5.75, 37.19], [6.13, 2.86, 37.19], [3.9, 0.63, 37.17], [4.94, 6.67, 36.97], [8.32, 8.39, 36.73], [3.27, 3.39, 36.64], [6.3, 5.45, 36.35], [1.26, 0.46, 36.28], [4.63, 2.18, 36.03], [5.66, 8.22, 35.82], [3.44, 5.99, 35.82], [0.5, 3.09, 35.8], [8.54, 1.0, 35.78], [9.56, 7.34, 35.69], [1.81, 4.44, 35.69], [7.16, 9.74, 35.65], [7.98, 3.79, 35.34], [2.89, 8.83, 35.3], [0.75, 5.97, 35.11], [5.73, 0.97, 34.95], [4.11, 7.5, 34.66], [8.15, 6.47, 34.46], [0.29, 8.7, 34.44], [3.22, 1.51, 34.4], [5.28, 3.62, 34.4], [9.03, 2.58, 34.28], [1.86, 0.21, 34.31], [6.62, 5.0, 34.29], [2.63, 4.02, 33.95], [7.6, 9.12, 33.7], [0.35, 1.33, 33.77], [5.34, 6.45, 33.55], [1.35, 5.45, 33.18], [6.1, 0.17, 33.16], [9.01, 7.88, 33.19], [2.68, 6.84, 33.07], [4.74, 8.95, 33.07], [7.66, 1.77, 33.03], [9.89, 3.99, 33.02], [3.85, 2.97, 32.82], [2.24, 9.5, 32.53], [7.21, 4.5, 32.35], [5.06, 1.63, 32.17], [10.06, 6.66, 32.14], [0.8, 0.71, 31.82], [6.14, 6.03, 31.78], [8.48, 3.12, 31.79], [9.51, 9.46, 31.7], [7.46, 7.37, 31.66], [4.51, 4.48, 31.66], [2.28, 2.25, 31.65], [3.32, 8.29, 31.44], [6.79, 9.97, 31.3], [1.64, 4.96, 31.1], [4.66, 7.04, 30.74], [9.77, 2.13, 30.68], [3.02, 3.79, 30.5], [4.15, 9.77, 30.29], [1.86, 7.58, 30.3], [8.91, 4.73, 30.26], [7.02, 2.56, 30.22], [7.89, 8.92, 30.09], [0.19, 6.05, 30.17], [5.71, 1.04, 30.15], [6.34, 5.37, 29.9], [1.35, 0.36, 29.78], [9.23, 7.6, 29.6], [4.29, 2.43, 29.7], [2.55, 9.08, 29.12], [6.53, 7.98, 28.82], [8.75, 0.29, 28.92], [2.04, 2.92, 28.62], [3.68, 5.07, 28.83], [7.38, 4.08, 28.86], [0.11, 1.57, 28.66], [5.12, 6.4, 28.71], [0.88, 5.52, 28.37], [5.64, 0.85, 28.17], [8.95, 3.04, 28.11], [3.8, 7.86, 28.09], [9.51, 6.92, 27.71], [3.96, 2.08, 27.83], [7.1, 9.63, 27.67], [1.08, 8.27, 27.86], [3.1, 0.5, 27.65], [5.85, 3.24, 27.67], [8.08, 5.66, 27.43], [2.12, 4.57, 27.19], [0.45, 0.67, 26.77], [5.37, 6.19, 26.65], [3.47, 3.23, 26.43], [8.65, 8.63, 26.75], [9.24, 2.31, 26.22], [4.16, 7.76, 26.12], [6.55, 4.63, 26.56], [7.86, 1.08, 26.3], [5.59, 8.96, 26.3], [2.78, 6.0, 26.17], [0.8, 3.83, 26.14], [0.58, 8.9, 26.15], [2.53, 8.72, 25.67], [7.95, 3.78, 25.59]], "relaxed_positions_A": [[0.0, 2.52, 7.12], [2.52, 0.0, 7.44], [0.0, 2.53, 9.5], [10.08, 10.08, 10.4], [2.51, 2.52, 10.4], [2.52, 0.0, 11.28], [0.0, 2.52, 13.36], [2.52, 0.0, 13.72], [0.0, 2.52, 17.03], [2.52, 0.0, 17.38], [0.0, 2.52, 19.47], [10.06, 0.01, 20.46], [2.53, 2.53, 20.32], [2.53, 0.05, 21.27], [9.95, 2.33, 23.26], [2.71, 0.35, 23.7], [0.0, 7.57, 7.12], [2.52, 5.04, 7.44], [0.0, 7.57, 9.5], [10.08, 5.04, 10.4], [2.51, 7.56, 10.4], [2.52, 5.04, 11.28], [0.0, 7.56, 13.36], [2.52, 5.04, 13.72], [0.0, 7.56, 17.03], [2.52, 5.04, 17.38], [0.0, 7.56, 19.47], [0.01, 5.03, 20.23], [2.51, 7.58, 20.43], [2.43, 5.04, 21.25], [0.04, 7.77, 23.54], [2.41, 4.87, 23.75], [5.05, 2.52, 7.12], [7.56, 0.0, 7.44], [5.05, 2.53, 9.5], [5.04, 10.08, 10.4], [7.56, 2.52, 10.4], [7.56, 0.0, 11.28], [5.04, 2.52, 13.36], [7.56, 0.0, 13.72], [5.04, 2.52, 17.03], [7.56, 0.0, 17.38], [5.04, 2.52, 19.47], [5.03, 0.02, 20.36], [7.54, 2.48, 20.41], [7.48, 10.02, 21.33], [5.16, 2.7, 23.23], [7.28, 10.01, 23.91], [5.05, 7.57, 7.12], [7.56, 5.04, 7.44], [5.05, 7.57, 9.5], [5.04, 5.04, 10.4], [7.56, 7.56, 10.4], [7.56, 5.04, 11.28], [5.04, 7.56, 13.36], [7.56, 5.04, 13.72], [5.04, 7.56, 17.03], [7.56, 5.04, 17.38], [5.04, 7.56, 19.47], [5.01, 5.03, 20.35], [7.55, 7.62, 20.28], [7.62, 5.09, 21.11], [4.86, 7.45, 23.26], [7.68, 5.23, 23.47], [3.55, 3.47, 53.39], [8.47, 8.44, 53.41], [9.59, 7.46, 52.16], [0.64, 3.26, 52.48], [8.57, 1.08, 52.39], [5.77, 8.41, 52.18], [3.48, 6.06, 52.15], [4.58, 2.46, 52.1], [7.31, 9.45, 52.27], [2.42, 4.56, 52.27], [2.91, 8.93, 51.7], [7.81, 3.83, 52.22], [5.9, 0.99, 51.83], [0.78, 5.96, 51.86], [9.25, 2.62, 51.6], [3.03, 1.57, 51.22], [5.42, 3.84, 51.0], [8.1, 6.52, 51.24], [0.24, 8.96, 51.14], [4.17, 7.72, 51.04], [7.19, 4.89, 50.82], [1.67, 0.23, 50.83], [7.47, 9.59, 50.31], [2.14, 4.29, 50.33], [5.66, 6.33, 50.42], [0.17, 1.62, 50.22], [6.07, 0.87, 49.83], [0.89, 5.79, 49.84], [3.73, 3.17, 49.81], [7.45, 2.21, 49.68], [9.18, 4.26, 50.04], [2.38, 7.02, 49.67], [4.76, 9.3, 49.65], [8.74, 8.13, 49.86], [6.98, 4.82, 48.88], [2.01, 9.71, 48.96], [9.8, 6.88, 48.7], [4.82, 1.92, 48.7], [5.52, 6.11, 48.5], [0.95, 1.2, 48.43], [3.36, 8.36, 48.53], [4.2, 4.71, 48.43], [2.27, 2.53, 48.34], [9.28, 9.56, 48.31], [7.24, 7.68, 48.35], [8.21, 3.42, 48.1], [1.44, 5.13, 47.89], [6.57, 0.24, 47.79], [9.56, 2.23, 47.46], [4.52, 7.32, 47.39], [7.9, 9.04, 47.14], [8.93, 5.0, 46.93], [6.71, 2.77, 46.93], [3.77, 9.94, 46.91], [1.72, 7.86, 46.89], [2.75, 4.12, 46.8], [5.08, 1.21, 46.8], [0.34, 6.52, 46.76], [1.16, 0.57, 46.45], [6.15, 5.61, 46.41], [4.02, 2.75, 46.22], [8.99, 7.83, 46.06], [7.37, 4.27, 45.77], [1.34, 3.24, 45.57], [3.55, 5.48, 45.55], [6.49, 8.37, 45.51], [8.55, 0.39, 45.51], [2.21, 9.44, 45.39], [5.12, 7.07, 45.42], [9.89, 1.78, 45.4], [5.9, 0.79, 45.06], [0.78, 5.9, 44.81], [3.62, 8.18, 44.88], [8.61, 3.22, 44.65], [4.62, 2.22, 44.28], [9.36, 7.03, 44.27], [2.19, 4.65, 44.3], [5.95, 3.61, 44.18], [8.01, 5.72, 44.18], [0.84, 8.63, 44.14], [3.07, 0.77, 44.13], [7.11, 9.83, 43.93], [5.51, 6.27, 43.64], [0.39, 1.27, 43.46], [8.32, 8.49, 43.28], [3.24, 3.44, 43.25], [4.07, 7.57, 42.93], [9.4, 2.8, 42.89], [1.66, 9.98, 42.89], [2.69, 6.23, 42.81], [0.64, 4.15, 42.77], [7.77, 1.26, 42.77], [5.55, 9.11, 42.75], [6.59, 5.06, 42.55], [9.97, 6.78, 42.31], [4.91, 1.79, 42.22], [7.94, 3.85, 41.93], [2.9, 8.93, 41.86], [6.28, 0.57, 41.61], [7.31, 6.61, 41.4], [5.09, 4.38, 41.4], [2.15, 1.48, 41.38], [0.1, 9.48, 41.36], [1.13, 5.74, 41.27], [3.46, 2.83, 41.27], [8.8, 8.14, 41.23], [9.62, 2.19, 40.92], [4.53, 7.22, 40.88], [2.4, 4.37, 40.69], [7.37, 9.45, 40.53], [5.75, 5.89, 40.24], [9.8, 4.86, 40.04], [1.94, 7.09, 40.02], [4.87, 9.99, 39.98], [6.93, 2.01, 39.98], [0.59, 0.98, 39.86], [3.5, 8.69, 39.89], [8.27, 3.4, 39.87], [4.28, 2.41, 39.53], [9.24, 7.52, 39.28], [2.0, 9.8, 39.35], [6.99, 4.84, 39.13], [3.0, 3.84, 38.76], [7.74, 8.65, 38.74], [0.57, 6.27, 38.77], [4.33, 5.23, 38.65], [6.39, 7.34, 38.65], [9.31, 0.16, 38.61], [1.45, 2.39, 38.6], [5.49, 1.37, 38.4], [3.89, 7.89, 38.11], [8.86, 2.89, 37.93], [6.7, 0.02, 37.75], [1.62, 5.06, 37.72], [2.45, 9.19, 37.4], [7.78, 4.42, 37.36], [0.04, 1.51, 37.37], [1.07, 7.85, 37.28], [9.1, 5.77, 37.24], [6.15, 2.88, 37.24], [3.93, 0.65, 37.23], [4.97, 6.68, 37.02], [8.35, 8.4, 36.78], [3.29, 3.4, 36.69], [6.32, 5.46, 36.4], [1.28, 0.47, 36.33], [4.66, 2.19, 36.08], [5.69, 8.23, 35.87], [3.47, 6.0, 35.87], [0.53, 3.1, 35.85], [8.56, 1.01, 35.83], [9.59, 7.36, 35.74], [1.84, 4.45, 35.74], [7.18, 9.76, 35.7], [8.0, 3.81, 35.39], [2.91, 8.84, 35.35], [0.78, 5.99, 35.16], [5.76, 0.98, 35.0], [4.13, 7.51, 34.71], [8.18, 6.48, 34.51], [0.32, 8.71, 34.49], [3.25, 1.52, 34.45], [5.31, 3.63, 34.45], [9.05, 2.6, 34.33], [1.88, 0.22, 34.36], [6.65, 5.01, 34.34], [2.66, 4.03, 34.0], [7.62, 9.14, 33.75], [0.38, 1.34, 33.82], [5.37, 6.46, 33.6], [1.38, 5.46, 33.23], [6.12, 0.18, 33.21], [9.04, 7.89, 33.24], [2.71, 6.85, 33.12], [4.77, 8.96, 33.12], [7.69, 1.78, 33.08], [9.91, 4.01, 33.07], [3.87, 2.99, 32.87], [2.27, 9.51, 32.58], [7.24, 4.51, 32.4], [5.08, 1.64, 32.22], [10.09, 6.67, 32.19], [0.83, 0.73, 31.87], [6.16, 6.04, 31.83], [8.5, 3.13, 31.84], [9.54, 9.47, 31.75], [7.48, 7.39, 31.71], [4.53, 4.5, 31.71], [2.31, 2.27, 31.7], [3.35, 8.3, 31.49], [6.79, 9.98, 31.33], [1.69, 4.99, 31.17], [4.69, 7.05, 30.79], [9.78, 2.11, 30.74], [3.04, 3.8, 30.52], [4.16, 9.79, 30.34], [1.88, 7.6, 30.32], [8.99, 4.75, 30.3], [7.01, 2.54, 30.29], [7.93, 8.93, 30.13], [0.24, 6.08, 30.2], [5.75, 1.06, 30.15], [6.38, 5.36, 29.96], [1.38, 0.37, 29.84], [9.23, 7.6, 29.56], [4.29, 2.41, 29.73], [2.57, 9.1, 29.14], [6.54, 7.98, 28.87], [8.79, 0.33, 28.93], [2.0, 2.92, 28.66], [3.76, 5.09, 28.86], [7.42, 4.09, 28.89], [0.17, 1.6, 28.7], [5.18, 6.4, 28.75], [0.98, 5.52, 28.45], [5.67, 0.82, 28.17], [8.97, 3.03, 28.13], [3.84, 7.87, 28.11], [9.61, 6.94, 27.67], [4.01, 2.09, 27.84], [7.17, 9.64, 27.76], [1.1, 8.32, 27.92], [3.15, 0.51, 27.67], [5.9, 3.22, 27.72], [8.17, 5.64, 27.51], [2.11, 4.59, 27.2], [0.49, 0.68, 26.88], [5.41, 6.21, 26.69], [3.49, 3.25, 26.47], [8.68, 8.59, 26.79], [9.27, 2.33, 26.2], [4.19, 7.76, 26.17], [6.61, 4.63, 26.62], [7.93, 1.07, 26.32], [5.6, 8.93, 26.27], [2.86, 5.98, 26.19], [0.81, 3.79, 26.16], [0.62, 8.91, 26.15], [2.54, 8.69, 25.67], [7.98, 3.8, 25.59]], "largest_force_eV_per_A": 0.049}, "notes_on_the_results": {"warnings": ["Alone, the slab of NbO₂ has states deep in its gap, as a face that isn't fully reconstructed does. Its bare levels, the dipole and the work may therefore be far from a real surface's, and so may the line-up where the crystals hardly bond.", "The joined cell has next to no gap in r²SCAN, so the offsets depend on how the states there are filled.", "The joined cell has rearranged, moving an atom of Nb in NbO₂ by 1.5 Å, and another search could end elsewhere."]}, "run_times": ["structure search with the learned potential PET-MAD and D3 (304 atoms): 1,938 s on 16 vCPUs (AMD EPYC).", "r²SCAN+rVV10 potentials and edges of a bulk crystal in our DFT code, 2 runs (8 to 48 atoms): 6 to 22 s each on 16 vCPUs (AMD EPYC).", "HSE06 band edges of a bulk crystal in our DFT code (8 atoms): 8 s on 16 vCPUs (AMD EPYC).", "HSE06 band edges of a bulk crystal in our DFT code (48 atoms): 22 s on 60 vCPUs (AMD EPYC).", "r²SCAN+rVV10 relaxation of a slab in our DFT code, 3 runs (64 to 304 atoms): 48 to 3,107 s each on 16 vCPUs (AMD EPYC, Intel Xeon).", "r²SCAN+rVV10 single point of a slab in our DFT code, 3 runs (64 to 304 atoms): 39 to 431 s each on 16 vCPUs (AMD EPYC, Intel Xeon)."]}